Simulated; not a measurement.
{"formula": "Y5NiSb2", "space_group": "Pnma", "property": "orbital make-up of the electronic states", "method": {"name": "r²SCAN+rVV10, with Löwdin's projections of the states", "program": "our DFT code", "known_error": "In our tests on 61 crystals, our DFT code and VASP agreed within 0.05 eV on a centre and 1 point on a share nine times in ten, but another choice of orbitals often changes a share by 10 to 60% of itself, and typically moves a centre by 0.1 eV, or by 0.3 for an early metal's d and 0.7 for a metal's p."}, "notes": ["Our DFT code projects the states on free atoms' orbitals, made orthogonal by Löwdin's method, and our own script averages over energy, so counts and shares are approximate.", "A shell's centre is the mean energy of the middle 80% of its filled states, over all its element's atoms, and its marks are the means around their 10% and 90% points. Its count includes its share of the bonds, so a formally empty shell has one too.", "Energies are from the Fermi level, and states are counted down to −12 eV, or −17 for Y 4d, Sb 5s and Sb 5p. A shell may have gaps between its marks, so its centre is a mean and needn't be a level. Weight in a distant band can pull a mark far out, and the centre too.", "Densities of states are of both spins, and are converged to about 5%, except beside narrow peaks and in dips. Those at the Fermi level are averaged over about 0.1 eV, so beside a steep edge they take in its tail.", "The rest of the states lies in shells that aren't named, such as most elements' outer s, or in no orbital, as between the atoms. Most metals' empty p shells aren't projected on, so their neighbours' counts and shares take in part of that weight.", "The d shell of Y is wide enough to take in part of the neighbours' states, so its weight in the filled states and at the Fermi level can be too high.", "These states are calculated without spin–orbit coupling, which would split Sb 5p."], "caution": "The crystal's structure or ground state is in some doubt; see the notes after the results.", "structure": {"cell": {"a": 12.14, "b": 8.745, "c": 7.96}, "sites": [["Y", "4c", 0.0009, 0.25, 0.0434], ["Y", "4c", 0.1927, 0.25, 0.6301], ["Y", "4c", 0.2944, 0.25, 0.1601], ["Y", "8d", 0.0675, 0.5371, 0.3201], ["Ni", "4c", 0.0113, 0.25, 0.4267], ["Sb", "8d", 0.1734, 0.0071, 0.9339]], "relaxed_in": "r²SCAN+rVV10", "starting_structure": "a guess, made by putting other elements into another crystal's structure, and relaxing or resizing it with learned potentials"}, "values": {"filled_shells": {"Y 4d": {"electrons_per_atom": 2.1, "centre_eV": -1.9, "lower_mark_eV": -5.2, "upper_mark_eV": -0.3}, "Ni 3d": {"electrons_per_atom": 8.8, "centre_eV": -2.16, "lower_mark_eV": -2.4, "upper_mark_eV": -1.8}, "Sb 5s": {"electrons_per_atom": 1.5, "centre_eV": -9.92, "lower_mark_eV": -10.3, "upper_mark_eV": -8.9}, "Sb 5p": {"electrons_per_atom": 3.9, "centre_eV": -3.17, "lower_mark_eV": -4.4, "upper_mark_eV": -1.9}}, "states_at_the_fermi_level_per_eV_per_atom": 0.53, "mean_states_per_eV_per_atom_in_ranges_from_the_fermi_level": {"−1.5 to 0 eV": 0.57, "−0.3 to 0 eV": 0.63, "0 to 0.3 eV": 0.65, "0 to 1.5 eV": 0.84}, "shares_at_the_fermi_level_percent": {"Y 4d": 76, "Ni 3d": 6, "Sb 5p": 4, "the rest": 14}, "states_at_the_fermi_level_per_eV_per_atom_of_its_element": {"Y 4d": 0.64, "Ni 3d": 0.24, "Sb 5s": 0.008, "Sb 5p": 0.078}}, "ground_state": {"method": "r²SCAN+rVV10", "program": "our DFT code", "energy_above_hull_meV_per_atom": 0, "magnetic_order": "ferromagnetic", "kind_of_order_is_decided_in_this_method": false}, "notes_on_the_results": {"notes": ["Within 1.5 eV of the Fermi level the density of states, per eV and atom and averaged over about 0.1 eV, is highest (1.21) at +0.45 eV. It stays above half of that from +0.12 to +1.13 eV. Within 1.5 eV of the Fermi level it is lowest (0.22) at the lower end of that range.", "The remaining notes are on the crystal's structure and ground state.", "DFT often gives a metal weak moments that the real one lacks, so this one's may not be real."]}, "run_times": {"this_property": ["Our DFT code, r²SCAN+rVV10 single point with density of states (32 atoms, 60 k-points, 432-point k-mesh for the density of states, spin-polarised): 8.8 min on 16 vCPUs (Intel Xeon)."]}}